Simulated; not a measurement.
{"formula": "Cu2F5", "space_group": "P-1", "property": "effective masses", "method": {"name": "r²SCAN without spin–orbit coupling or phonons, as the bare bands' conductivity masses, averaged over each edge's carriers at 300 K", "program": "The DFT code and BoltzTraP2 26.3.1"}, "notes": ["A carrier's mass is the harmonic mean over directions.", "The distance to the next band is the least at one k-point, among the states within 0.1 eV of the edge.", "The moments are held in their order, which a real crystal may have lost at 300 K. Another order, even of nearly the same energy, can halve or double a heavy mass.", "Values are capped at 50 mₑ. A heavier mass is only rough, and the interpolation's noise can make it far too light.", "The remaining notes are on the crystal's structure and ground state.", "r²SCAN can choose the wrong magnetic order, or give one to a crystal that really has none."], "caution": "Some of these results are doubtful; see the notes after them.", "values": {"electron_mass_mₑ": 3.2, "electron_masses_by_direction_mₑ": {"at 24° from [101]": 1.8, "at 19° from [1−1−1]": 4.4, "at 19° from b": 6.3}, "electron_density_of_states_mass_mₑ": 4.8, "effective_density_of_conduction_states_at_300_K_per_cm3": 2.6e+20, "distance_to_the_next_conduction_band_of_its_spin_eV": 0.11, "hole_mass_mₑ": 12, "hole_masses_by_direction_mₑ": {"at 14° from [101]": 4.7, "at 22° from [10−1]": 40, "at 7° from the normal to the ac plane": "over 50"}, "hole_density_of_states_mass_mₑ": 12, "effective_density_of_valence_states_at_300_K_per_cm3": 1e+21, "distance_to_the_next_valence_band_of_its_spin_eV": 0.11}, "structure": {"cell": {"a": 5.121, "b": 6.969, "c": 9.846, "alpha": 88.65, "beta": 89.16, "gamma": 69.22}, "sites": [["Cu", "1a", 0, 0, 0], ["Cu", "1b", 0, 0, 0.5], ["Cu", "1e", 0.5, 0.5, 0], ["Cu", "1h", 0.5, 0.5, 0.5], ["Cu", "2i", 0.1146, 0.3217, 0.2578], ["Cu", "2i", 0.3682, 0.1756, 0.7482], ["F", "2i", 0.0659, 0.1184, 0.6487], ["F", "2i", -0.0254, 0.1643, 0.1487], ["F", "2i", 0.0976, 0.743, 0.5927], ["F", "2i", 0.2041, 0.4521, 0.7965], ["F", "2i", 0.2669, 0.0904, 0.9149], ["F", "2i", 0.2505, 0.477, 0.3697], ["F", "2i", 0.2994, 0.7621, 0.0795], ["F", "2i", 0.3138, 0.3759, 0.1088], ["F", "2i", 0.4962, 0.2596, 0.5857], ["F", "2i", 0.4137, 0.0886, 0.3058]], "relaxed_in": "r²SCAN", "starting_structure": "a guess, made by putting other elements into another crystal's structure, and relaxing or resizing it with learned potentials"}, "ground_state": {"method": "r²SCAN", "program": "dft", "energy_above_hull_meV_per_atom": 17, "magnetic_order": "antiferromagnetic"}, "notes_on_the_results": {"notes": ["Holes: 4.66 mₑ at 14° from [101], 40.1 at 22° from [10−1] and 100 at 7° from the normal to the ac plane, with a harmonic mean of 12.0. Their density-of-states mass, with all bands and valleys, is 11.7 mₑ. At the edge's own wavevector, the next band of its spin lies 0.22 eV lower. Among the states within 0.1 eV of the edge, that vertical distance falls to about 0.11 eV.", "The gap of these bands, 0.18 eV, is well under HSE06's, 0.61, but HSE06 can overstate the gaps of such compounds, so either may be the nearer.", "The real crystal may be a metal, without these band edges.", "The magnetic cell is twice as large as the crystal's primitive cell. That folds the bands, so the next band can be the same one, brought from another wavevector.", "The remaining notes are on the crystal's structure and ground state.", "The crystal's relaxation moved far from the starting structure.", "Started from a learned potential's guess instead, DFT relaxes the crystal into another form, with space group P-1 and 12.11 Å³ per atom, which is 14 meV per atom lower, and which the energy above the hull doesn't count.", "Without a U, the gap in r²SCAN of a compound with moments on an open d shell can be several times too narrow."], "on_the_method": {"known_error": "We have no test on magnets or on bands as narrow as its electrons' and holes', whose masses depend strongly on the functional, and whose real carriers often hop as small polarons."}}, "run_times": {"this_property": ["r²SCAN single point with band energies, 9 runs (56 atoms, 60 k-points, spin-polarised): from 1.8 min (bands at 46 k-points) to 3.9 min (bands at 160 k-points) on 16 vCPUs, summing to 27 min.", "BoltzTraP2, band interpolation and Boltzmann transport (56 atoms, 10 bands, 565 irreducible k-points): 8 s on 4 vCPUs (AMD EPYC).", "Together these used 7.3 vCPU-hours."]}}